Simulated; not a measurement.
{"material": "R-3 ZnTiO₃(0001) on Cmcm TlI(010)", "family": "junctions of semiconductors and insulators", "design": {"substrate": "TlI", "film": "ZnTiO3", "fit": 1}, "method": "One abrupt interface between two stoichiometric slabs in vacuum, at 0 K, with the film strained to the substrate. Indices are on the axes of each space group's standard setting. Each crystal was relaxed beforehand in r²SCAN+rVV10 in VASP. The learned potential PET-MAD ranked its faces and endings, and with D3 chose the arrangement, and but for magnetic metals and some other magnets set the film's thinning and inner displacements and each slab's far face, which DFT holds as they are. r²SCAN+rVV10 in our DFT code (PAW, 480 eV, dipole correction) relaxed up to 6 Å on each side of the interface, and the same atoms of each slab alone, for up to three pairs of endings. The values are those of the pair with the highest work of separation less the cost of its two cuts, which is the potential's. Band edges are those of the unstrained bulk crystals in HSE06, plus any spin–orbit shift, lined up by the atoms' potentials in each slab's middle, and followed to the interface along any field there. The spin–orbit shifts of TlI are HSE06's own, on that build. They're how far the whole zone's edges move, against the mean potential, when the coupling is turned on. The spin–orbit shifts of ZnTiO₃ are from r²SCAN in VASP.", "check_against_measurements": {"summary": "The valence offsets were compared with published measurements on 103 pairs, whatever face was measured, and the conduction offsets on 40, many of them derived from measured gaps. They were 0.91 and 0.93 eV off (root mean square). Half of the valence offsets were within 0.38 eV, but 19 missed by over 1 eV, and the worst by 3.9 eV. Sorted afterwards, those with a face that is said to be made neutral by a partly filled plane, or with a warning of a field, did no better than predicting no change, and those with a gap of over 6 eV were about 1.2 eV off. The work and the dipole are unchecked. About a fifth of the library was added after this comparison: most of its magnets, ordered alloys and semimetals, every crystal of over 24 atoms, and those with Pr, Nd or a noble gas.", "properties": {"valence offset": {"bar": "missed, with a mean error in a change of 0.92 eV, against a bar of 0.35 and 1.76 for predicting no change", "least_change_taken_as_resolved": "0.95 eV"}, "conduction offset": {"bar": "missed, with a mean error in a change of 0.70 eV, against a bar of 0.35 and 1.42 for predicting no change", "least_change_taken_as_resolved": "0.95 eV"}}}, "known_limit": "Our DFT code often warns that a k-mesh, which is shifted off Γ, lacks the crystal's symmetry. For 107 bulk crystals with that warning, the HSE06 gaps were within 0.1 eV of VASP's. Its effect on the slabs is untested.", "warnings": ["Nothing tests how far the two crystals would react in time, or whether this interface could be grown. Other faces, endings or oxygen contents can give very different values."], "caution": "Some of these results are doubtful; see the notes after them.", "substrate": {"formula": "TlI", "space_group": "Cmcm", "lattice_lengths_A": [4.593, 12.852, 5.215], "face": "(010)", "cells_in_the_ending": 1, "outer_planes_before_relaxing": "Tl, I at 0.4 Å", "on_the_relaxed_bare_face": "each element's outermost atom lies at a depth of 0.0 Å for Tl and 0.3 Å for I", "hse06_gap_eV": 2.14, "r2scan_rvv10_gap_without_spin_orbit_coupling_eV": 2.4, "spin_orbit_coupling_included": true, "bare_ionisation_energy_eV": 5.27, "bare_electron_affinity_eV": 3.13}, "film": {"formula": "ZnTiO3", "space_group": "R-3", "lattice_lengths_A": [5.069, 5.069, 13.822], "face": "(0001)", "cells_in_the_ending": 1, "outer_planes_before_relaxing": "Zn, O₃ at 0.8 Å, Ti at 1.6 Å, Ti at 2.2 Å", "on_the_relaxed_bare_face": "each element's outermost atom lies at a depth of 0.0 Å for Zn, 0.1 Å for O and 0.9 Å for Ti", "note": "The lattice lengths are the unstrained crystal's, and the bare levels the strained film's.", "hse06_gap_eV": 4.74, "r2scan_rvv10_gap_without_spin_orbit_coupling_eV": 3.45, "spin_orbit_coupling_included": true, "bare_ionisation_energy_eV": 7.74, "bare_electron_affinity_eV": 3.01}, "fit": "2 cells of ZnTiO₃(0001) on 2 of TlI(010), with [1-210] along [001], in 47.9 Å² and 104 atoms; the film is strained by +4.6% and +2.9% in the plane and −2.7% along its normal", "values": {"valence_offset_eV": -1.99, "conduction_offset_eV": 0.61, "work_of_separation_J_per_m2": 0.58, "shortest_distance_across_A": 2.67, "interface_dipole_eV": 0.48, "alignment": "straddling (type I), with the lower conduction edge in TlI and the higher valence edge in TlI"}, "standard_errors": {}, "definitions": {"valence_offset_eV": "The film's valence edge less the substrate's.", "conduction_offset_eV": "The film's conduction edge less the substrate's.", "work_of_separation_J_per_m2": "The energy to part the interface into two relaxed slabs, with the film still strained.", "shortest_distance_across_A": "The shortest distance between an atom of the substrate and one of the film.", "interface_dipole_eV": "How far joining raises the film's levels against the substrate's, from where a common vacuum level puts them."}, "search": ["the learned potential PET-MAD, with D3's dispersion, relaxed 32 placings, and has a work of separation of 0.55 J/m² for this one", "TlI ends, before relaxing and in one cell of its face, in Tl, I at 0.4 Å", "ZnTiO₃ ends, before relaxing and in one cell of its face, in Zn, O₃ at 0.8 Å, Ti at 1.6 Å, Ti at 2.2 Å"], "other_endings": [], "bonding": "shortest distance across 2.67 Å (Zn–I, the film's atom first); contacts within 1.17 times their covalent radii and 0.7 Å of both atoms' shortest: Zn–I 2.1 per nm² at 2.67 Å", "structure": {"cell_A": [[0.0, 5.215, 0.0], [-9.185, 0.0, 0.0], [0.0, 0.0, 50.4]], "symbols": "Tl I I Tl Tl I I Tl Tl I I Tl Tl I I Tl Tl I I Tl Tl I I Tl Zn O O O Ti Ti O O O Zn Zn O O O Ti Ti O O O Zn Zn O O O Ti Ti O O O Zn Zn O O O Ti Ti O O O Zn Zn O O O Ti Ti O O O Zn Zn O O O Ti Ti O O O Zn Zn O O O Ti Ti O O O Zn Zn O O O Ti Ti O O O Zn", "substrate_atoms": 24, "positions_from_the_learned_potential_A": [[-2.3, 3.9, 7.66], [-0.01, 1.3, 8.02], [-2.29, 3.92, 10.97], [-9.18, 1.31, 11.34], [-0.0, 3.91, 14.08], [-2.3, 1.3, 14.47], [-4.59, 3.91, 17.4], [-2.3, 1.3, 17.8], [-2.27, 3.92, 20.58], [-9.15, 1.31, 20.9], [-2.27, 3.94, 23.84], [-9.17, 1.21, 24.45], [-6.89, 3.9, 7.66], [-4.6, 1.3, 8.02], [-6.88, 3.92, 10.97], [-4.59, 1.31, 11.34], [-4.59, 3.91, 14.08], [-6.89, 1.3, 14.47], [-9.19, 3.91, 17.4], [-6.89, 1.3, 17.8], [-6.91, 3.9, 20.43], [-4.61, 1.31, 20.88], [-6.86, 3.86, 23.89], [-4.5, 1.37, 24.3], [-2.26, 0.71, 42.74], [-2.25, 4.03, 42.56], [-8.53, 4.21, 42.57], [-0.62, 1.65, 42.58], [-8.39, 0.69, 41.8], [-0.75, 3.29, 41.3], [-6.9, 5.16, 40.48], [-0.6, 5.0, 40.47], [-8.51, 2.31, 40.44], [-2.29, 0.68, 39.67], [-8.46, 0.73, 38.86], [-8.39, 4.06, 38.09], [-0.98, 1.61, 38.1], [-2.22, 4.33, 38.11], [-0.79, 3.33, 37.32], [-2.34, 0.72, 36.76], [-8.51, 2.6, 35.98], [-2.15, 2.44, 35.97], [-0.91, 4.94, 35.96], [-8.45, 0.71, 35.22], [-0.81, 3.34, 34.37], [-0.74, 1.45, 33.6], [-7.1, 1.61, 33.62], [-8.34, 4.33, 33.63], [-2.32, 0.73, 32.83], [-8.46, 0.72, 32.27], [-0.86, 5.21, 31.5], [-8.27, 2.44, 31.48], [-7.04, 4.94, 31.48], [-0.78, 3.32, 30.76], [-2.39, 0.77, 29.93], [-2.39, 4.15, 29.05], [-8.68, 4.28, 29.14], [-0.75, 1.77, 29.15], [-8.5, 0.76, 28.3], [-0.87, 3.35, 27.81], [-7.04, 0.05, 27.05], [-0.71, 5.06, 27.01], [-8.63, 2.42, 27.0], [-2.43, 0.67, 26.89], [-6.85, 3.32, 42.74], [-6.84, 1.42, 42.56], [-3.93, 1.6, 42.57], [-5.21, 4.26, 42.58], [-3.8, 3.3, 41.8], [-5.35, 0.68, 41.3], [-2.31, 2.55, 40.48], [-5.19, 2.39, 40.47], [-3.92, 4.91, 40.44], [-6.88, 3.29, 39.67], [-3.86, 3.34, 38.86], [-3.8, 1.45, 38.09], [-5.57, 4.22, 38.1], [-6.81, 1.72, 38.11], [-5.39, 0.73, 37.32], [-6.93, 3.33, 36.76], [-3.92, 5.21, 35.98], [-6.74, 5.05, 35.97], [-5.5, 2.33, 35.96], [-3.85, 3.32, 35.22], [-5.4, 0.73, 34.37], [-5.33, 4.06, 33.6], [-2.51, 4.22, 33.62], [-3.75, 1.72, 33.63], [-6.92, 3.33, 32.83], [-3.87, 3.33, 32.27], [-5.45, 2.6, 31.5], [-3.68, 5.05, 31.48], [-2.44, 2.33, 31.48], [-5.39, 0.71, 30.77], [-6.98, 3.38, 29.9], [-6.96, 1.5, 29.13], [-4.07, 1.68, 29.12], [-5.34, 4.36, 29.15], [-3.94, 3.37, 28.26], [-5.5, 0.77, 27.84], [-2.4, 2.58, 27.04], [-5.35, 2.45, 27.02], [-4.11, 5.02, 26.98], [-6.99, 3.38, 26.52]], "relaxed_positions_A": [[-2.3, 3.9, 7.66], [-0.01, 1.3, 8.02], [-2.29, 3.92, 10.97], [-9.18, 1.31, 11.34], [0.0, 3.91, 14.08], [-2.3, 1.3, 14.47], [-4.59, 3.91, 17.4], [-2.3, 1.3, 17.8], [-2.27, 3.92, 20.53], [-9.15, 1.3, 20.93], [-2.25, 3.95, 23.82], [-9.14, 1.2, 24.45], [-6.89, 3.9, 7.66], [-4.6, 1.3, 8.02], [-6.88, 3.92, 10.97], [-4.59, 1.31, 11.34], [-4.59, 3.91, 14.08], [-6.89, 1.3, 14.47], [-9.19, 3.91, 17.4], [-6.89, 1.3, 17.8], [-6.91, 3.9, 20.38], [-4.62, 1.3, 20.9], [-6.85, 3.84, 23.86], [-4.47, 1.39, 24.27], [-2.27, 0.72, 42.72], [-2.25, 4.04, 42.55], [-8.53, 4.22, 42.55], [-0.62, 1.66, 42.56], [-8.39, 0.7, 41.79], [-0.76, 3.3, 41.29], [-6.9, 5.17, 40.47], [-0.6, 5.01, 40.45], [-8.51, 2.32, 40.43], [-2.29, 0.69, 39.66], [-8.46, 0.74, 38.85], [-8.39, 4.07, 38.08], [-0.98, 1.62, 38.09], [-2.22, 4.34, 38.1], [-0.8, 3.34, 37.3], [-2.34, 0.73, 36.74], [-8.52, 2.61, 35.97], [-2.15, 2.45, 35.96], [-0.92, 4.95, 35.95], [-8.45, 0.72, 35.2], [-0.81, 3.35, 34.36], [-0.74, 1.46, 33.59], [-7.11, 1.62, 33.61], [-8.34, 4.34, 33.61], [-2.33, 0.74, 32.82], [-8.46, 0.73, 32.26], [-0.86, 5.22, 31.49], [-8.28, 2.45, 31.47], [-7.04, 4.95, 31.47], [-0.79, 3.33, 30.72], [-2.39, 0.78, 29.9], [-2.38, 4.15, 29.05], [-8.69, 4.28, 29.13], [-0.75, 1.78, 29.13], [-8.5, 0.75, 28.28], [-0.87, 3.35, 27.78], [-7.05, 0.05, 27.05], [-0.71, 5.07, 27.0], [-8.63, 2.43, 27.0], [-2.43, 0.67, 26.83], [-6.86, 3.33, 42.72], [-6.84, 1.43, 42.55], [-3.94, 1.61, 42.55], [-5.21, 4.27, 42.56], [-3.8, 3.31, 41.79], [-5.35, 0.69, 41.29], [-2.31, 2.56, 40.47], [-5.19, 2.4, 40.45], [-3.92, 4.92, 40.43], [-6.88, 3.3, 39.66], [-3.87, 3.35, 38.85], [-3.8, 1.46, 38.08], [-5.58, 4.23, 38.09], [-6.81, 1.73, 38.1], [-5.39, 0.74, 37.3], [-6.93, 3.34, 36.74], [-3.92, 5.22, 35.97], [-6.74, 5.06, 35.96], [-5.51, 2.34, 35.95], [-3.86, 3.33, 35.2], [-5.4, 0.74, 34.36], [-5.33, 4.07, 33.59], [-2.52, 4.23, 33.61], [-3.75, 1.73, 33.61], [-6.92, 3.34, 32.82], [-3.87, 3.34, 32.26], [-5.45, 2.61, 31.49], [-3.68, 5.06, 31.47], [-2.45, 2.34, 31.47], [-5.4, 0.72, 30.74], [-6.98, 3.38, 29.88], [-6.95, 1.49, 29.13], [-4.09, 1.67, 29.11], [-5.34, 4.36, 29.14], [-3.95, 3.37, 28.25], [-5.5, 0.77, 27.82], [-2.41, 2.58, 27.04], [-5.36, 2.46, 27.02], [-4.11, 5.01, 26.98], [-6.99, 3.39, 26.49]], "largest_force_eV_per_A": 0.045}, "notes_on_the_results": {"warnings": ["In the slab of ZnTiO₃, the elements' potentials have shifted from the bulk's by amounts that differ by 0.32 eV, and their mean places its edges.", "The comparison with measurements had no search of the whole zone, and took every spin–orbit shift from r²SCAN, so it doesn't test how the edges of TlI are found here."]}, "run_times": ["structure search with the learned potential PET-MAD and D3 (104 atoms): 200 s on 16 vCPUs (AMD EPYC).", "r²SCAN+rVV10 potentials and edges of a bulk crystal in our DFT code, 2 runs (4 to 10 atoms): 6 to 10 s each on 16 vCPUs (AMD EPYC).", "HSE06 band edges of a bulk crystal in our DFT code, 2 runs (4 to 10 atoms): 10 to 13 s each on 16 vCPUs (AMD EPYC).", "r²SCAN+rVV10 relaxation of a slab in our DFT code, 3 runs (24 to 104 atoms): 19 to 201 s each on 16 vCPUs (AMD EPYC).", "r²SCAN+rVV10 single point of a slab in our DFT code, 3 runs (24 to 104 atoms): 9 to 58 s each on 16 vCPUs (AMD EPYC).", "HSE06 band edges of TlI, at listed points and over the zone, in our DFT code (4 atoms): 14 s on 16 vCPUs (Intel Xeon).", "HSE06 band edges of TlI over the zone, without and with spin–orbit coupling, each started from r²SCAN, in our DFT code (4 atoms): 87 s on 16 vCPUs (Intel Xeon).", "HSE06 band edges of ZnTiO₃, at listed points and over the zone, in our DFT code (10 atoms): 15 s on 16 vCPUs (AMD EPYC)."]}